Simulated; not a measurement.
{"material": "Pm-3m Sc₃InN(100) on Imma SiB₃(100)", "family": "metals on semiconductors and insulators", "design": {"substrate": "SiB3", "film": "Sc3InN", "fit": 1}, "method": "One abrupt interface between two stoichiometric slabs in vacuum, at 0 K, with the film strained to the substrate. Indices are on the axes of each space group's standard setting. Each crystal was relaxed beforehand in r²SCAN+rVV10 in VASP. The learned potential PET-MAD ranked its faces and endings, and with D3 chose the arrangement, and but for magnetic metals and some other magnets set the film's thinning and inner displacements and each slab's far face, which DFT holds as they are. r²SCAN+rVV10 in our DFT code (PAW, 480 eV, dipole correction) relaxed up to 6 Å on each side of the interface, and the same atoms of each slab alone, for up to three pairs of endings. The values are those of the pair with the highest work of separation less the cost of its two cuts, which is the potential's less what the bare slabs gain in DFT. Band edges are those of the unstrained bulk crystals in HSE06, plus any spin–orbit shift from r²SCAN in VASP, lined up by the atoms' potentials in each slab's middle, and followed to the interface along any field there.", "check_against_measurements": {"summary": "The barriers were compared with published measurements on 249 pairs, whatever face was measured and with a pair's two barriers related by its measured gap, and were 0.45 eV off for electrons and 0.53 for holes (root mean square), with the largest misses on wide gaps. Their differences between two substrates under one metal beat predicting none, though for electrons only narrowly without the gaps of over 5 eV, but those between two metals on one substrate didn't: they were 0.44 eV off against 0.38, though 70% of those measured at 0.2 eV or more had the right sign. The works were compared with those of 62 pairs, mostly from liquid drops on ceramics or glass and then raised by 28% (the median by which the solid metals' calculated surface energies exceed their liquids' measured surface tensions), and were 0.76 J/m² too high on average, most of all on nitrides, SiC and diamond, and their differences were worse than predicting none (1.04 against 0.54 J/m²). The dipole is unchecked. Where two metals' barriers were calculated to differ by 0.65 eV or more, the measured difference was typically a third of that, so a ranking of metals is the calculation's, and may not hold in real contacts. The 25 electron barriers that were calculated at 0.6 eV or less, with 1.5 eV or more for holes, were 0.5 eV too low on average. About a fifth of the library was added after this comparison: most of its magnets, ordered alloys and semimetals, every crystal of over 24 atoms, and those with Pr, Nd or a noble gas. Eleven electron barriers with those metals, seven of them Cr's, were then 0.77 eV off, or 0.43 without Cr on BN, which was 2.2 eV too low. Three more were stopped unfinished.", "properties": {"electron barrier": {"bar": "missed, with an error in a change of substrate of 0.63 eV, against a bar of 0.40 and 1.31 for predicting no change", "least_change_taken_as_resolved": "0.65 eV"}, "hole barrier": {"bar": "missed, with an error in a change of substrate of 0.80 eV, against a bar of 0.40 and 1.71 for predicting no change", "least_change_taken_as_resolved": "0.8 eV"}}, "failed": {"a barrier's change between two metals on one substrate": "an error of 0.44 eV, against a bar of 0.40 and 0.38 for predicting no change", "work of separation": "an error in a change of 1.04 J/m², against a bar of 0.45 and 0.54 for predicting no change"}}, "known_limit": "Against measurements of liquid metals on crystals with a gap, this method's works of separation did worse than predicting no change. They are those of ideal, clean faces, and can be many times the measured ones, above all on diamond, SiC and nitrides. Our DFT code often warns that a k-mesh, which is shifted off Γ, lacks the crystal's symmetry. For 107 bulk crystals with that warning, the HSE06 gaps were within 0.1 eV of VASP's. Its effect on the slabs is untested.", "warnings": ["Only those faces of SiB₃ that have small cells were tried, so it may have one of lower energy.", "Nothing tests how far the two crystals would react in time, or whether this interface could be grown. Other faces, endings or oxygen contents can give very different values."], "caution": "Some of these results are doubtful; see the notes after them.", "substrate": {"formula": "SiB3", "space_group": "Imma", "lattice_lengths_A": [8.352, 12.542, 6.2], "face": "(100)", "cells_in_the_ending": 1, "outer_planes_before_relaxing": "Si₂, B₄ at 0.5 Å, B₄ at 1.0 Å, Si₄B₈ at 1.9 Å", "on_the_relaxed_bare_face": "each element's outermost atom lies at a depth of 0.0 Å for Si and 0.6 Å for B", "hse06_gap_eV": 2.19, "r2scan_rvv10_gap_without_spin_orbit_coupling_eV": 1.53, "spin_orbit_coupling_included": false, "bare_ionisation_energy_eV": 6.42, "bare_electron_affinity_eV": 4.23}, "film": {"formula": "Sc3InN", "space_group": "Pm-3m", "lattice_lengths_A": [4.453, 4.453, 4.453], "face": "(100)", "cells_in_the_ending": 1, "outer_planes_before_relaxing": "Sc₂N, ScIn at 2.2 Å", "on_the_relaxed_bare_face": "each element's outermost atom lies at a depth of 0.0 Å for Sc, 0.1 Å for N and 2.3 Å for In", "note": "The lattice lengths are the unstrained crystal's, and the bare levels the strained film's.", "bare_work_function_eV": 3.37}, "fit": "4 cells of Sc₃InN(100) on 1 of SiB₃(100), with [011] along [001], in 77.8 Å² and 252 atoms; the film is strained by −0.4% and −1.6% in the plane and +0.9% along its normal", "values": {"electron_barrier_eV": 0.37, "hole_barrier_eV": 1.82, "work_of_separation_J_per_m2": 3.36, "shortest_distance_across_A": 1.53, "interface_dipole_eV": -1.24}, "standard_errors": {}, "definitions": {"electron_barrier_eV": "The substrate's conduction edge less the Fermi level.", "hole_barrier_eV": "The Fermi level less the substrate's valence edge.", "work_of_separation_J_per_m2": "The energy to part the interface into two relaxed slabs, with the film still strained.", "shortest_distance_across_A": "The shortest distance between an atom of the substrate and one of the film.", "interface_dipole_eV": "How far joining raises the film's levels against the substrate's, from where a common vacuum level puts them."}, "search": ["the learned potential PET-MAD, with D3's dispersion, relaxed 32 placings of 4 pairs of endings, and has a work of separation of 3.56 J/m² for this one", "SiB₃ ends, before relaxing and in one cell of its face, in Si₂, B₄ at 0.5 Å, B₄ at 1.0 Å, Si₄B₈ at 1.9 Å", "Sc₃InN ends, before relaxing and in one cell of its face, in Sc₂N, ScIn at 2.2 Å"], "other_endings": ["in the same DFT with SiB₃ ending in Si, Si at 0.3 Å, B₄ at 0.8 Å, B₄ at 1.3 Å (the cut goes through a plane of Si₂, and leaves it partly filled, with Si), which ranks 0.35 J/m² behind: electron barrier 0.86 eV, hole barrier 1.33 eV, dipole −1.33 eV and work of separation 3.12 J/m², with a bare ionisation energy of 6.03 eV for SiB₃ and N–Si nearest across (its joined cell's furthest atom, of Sc, moved 0.91 Å)", "in the same DFT with Sc₃InN ending in ScIn, Sc₂N at 2.2 Å, which ranks 0.57 J/m² behind: electron barrier 0.59 eV, hole barrier 1.60 eV, dipole −1.16 eV and work of separation 2.79 J/m², with a bare work function of 3.67 eV for Sc₃InN and Sc–B nearest across (its joined cell's furthest atom, of Si, moved 0.39 Å; less sure, for states deep in a bare slab's gap)"], "bonding": "shortest distance across 1.53 Å (N–B, the film's atom first); contacts within 1.17 times their covalent radii and 0.7 Å of both atoms' shortest: N–B 2.6 per nm² at 1.53–1.54 Å, Sc–B 10.3 per nm² at 2.48–2.56 Å, Sc–Si 15.4 per nm² at 2.55–3.01 Å", "structure": {"cell_A": [[6.2, 0.0, 0.0], [0.0, 12.542, 0.0], [0.0, 0.0, 50.4]], "symbols": "Si Si B B B B B B B B Si Si Si Si B B B B B B B B B B B B B B B B Si Si Si Si B B B B B B B B Si Si Si Si B B B B B B B B B B B B B B B B Si Si Si Si B B B B B B B B Si Si Si Si B B B B B B B B B B B B B B B B Si Si Si Si B B B B B B B B Si Si Si Si B B B B B B B B B B B B B B B B Si Si Si Si B B B B B B B B Si Si Si Si B B B B B B B B B B B B B B B B Si Si Si Si B B B B B B B B Si Si Si Si B B B B B B B B B B B B B B B B Si Si Sc In Sc Sc N Sc In Sc Sc N Sc In Sc Sc N Sc In Sc Sc N Sc In Sc Sc N Sc In Sc Sc N Sc In Sc Sc N Sc In Sc Sc N Sc In Sc Sc N Sc In Sc Sc N Sc In Sc Sc N Sc In Sc Sc N", "substrate_atoms": 192, "positions_from_the_learned_potential_A": [[5.35, 9.39, 6.73], [0.88, 3.12, 6.75], [0.81, 6.32, 7.22], [5.39, 0.05, 7.22], [5.42, 6.2, 7.21], [0.79, 12.47, 7.22], [6.11, 7.73, 7.61], [0.09, 1.46, 7.6], [0.12, 4.79, 7.62], [6.09, 11.06, 7.61], [3.09, 4.28, 8.54], [3.13, 8.27, 8.51], [3.07, 1.99, 8.51], [3.11, 10.55, 8.53], [1.49, 5.44, 8.52], [4.73, 7.1, 8.51], [1.47, 0.83, 8.51], [4.71, 11.71, 8.52], [4.81, 5.24, 8.49], [1.42, 7.29, 8.49], [4.79, 1.02, 8.49], [1.39, 11.52, 8.49], [0.05, 4.85, 9.45], [6.15, 11.12, 9.45], [6.16, 7.69, 9.44], [0.03, 1.42, 9.44], [5.25, 6.22, 9.95], [0.95, 12.49, 9.95], [0.96, 6.32, 9.96], [5.24, 0.05, 9.96], [0.4, 3.13, 10.49], [5.81, 9.4, 10.49], [2.7, 3.13, 10.78], [3.5, 9.4, 10.78], [4.06, 0.03, 11.22], [2.14, 6.3, 11.22], [2.13, 12.51, 11.22], [4.07, 6.24, 11.22], [3.08, 1.41, 11.76], [3.12, 7.68, 11.76], [3.12, 11.13, 11.76], [3.08, 4.86, 11.76], [0.02, 10.6, 12.68], [6.18, 1.94, 12.68], [0.02, 8.21, 12.68], [6.18, 4.33, 12.68], [4.52, 11.67, 12.68], [1.68, 0.87, 12.68], [4.52, 7.14, 12.68], [1.68, 5.4, 12.68], [1.71, 11.61, 12.68], [4.49, 0.93, 12.68], [1.71, 7.21, 12.68], [4.49, 5.34, 12.68], [3.12, 11.13, 13.61], [3.08, 4.86, 13.61], [3.08, 1.41, 13.61], [3.12, 7.69, 13.61], [2.14, 12.52, 14.14], [4.06, 6.25, 14.14], [4.06, 0.02, 14.14], [2.14, 6.29, 14.14], [3.49, 9.41, 14.61], [2.71, 3.14, 14.61], [5.81, 9.41, 14.92], [0.39, 3.14, 14.92], [0.96, 6.29, 15.39], [5.24, 0.02, 15.39], [5.24, 6.25, 15.39], [0.96, 12.52, 15.39], [6.18, 7.69, 15.93], [0.02, 1.41, 15.93], [0.02, 4.86, 15.93], [6.18, 11.13, 15.93], [3.12, 4.33, 16.86], [3.08, 8.21, 16.86], [3.12, 1.94, 16.86], [3.08, 10.6, 16.86], [1.42, 5.4, 16.86], [4.78, 7.14, 16.86], [1.42, 0.87, 16.86], [4.78, 11.67, 16.86], [4.81, 5.34, 16.86], [1.39, 7.21, 16.86], [4.81, 0.93, 16.86], [1.39, 11.61, 16.86], [0.02, 4.86, 17.78], [6.18, 11.13, 17.78], [6.18, 7.69, 17.78], [0.02, 1.41, 17.78], [5.24, 6.25, 18.32], [0.96, 12.52, 18.32], [0.96, 6.29, 18.32], [5.24, 0.02, 18.32], [0.39, 3.14, 18.79], [5.81, 9.41, 18.79], [2.71, 3.14, 19.1], [3.49, 9.41, 19.1], [4.06, 0.02, 19.57], [2.14, 6.29, 19.57], [2.14, 12.52, 19.57], [4.06, 6.25, 19.57], [3.08, 1.41, 20.1], [3.12, 7.69, 20.1], [3.12, 11.13, 20.1], [3.08, 4.86, 20.1], [0.02, 10.6, 21.03], [6.18, 1.94, 21.03], [0.02, 8.21, 21.03], [6.18, 4.33, 21.03], [4.52, 11.67, 21.03], [1.68, 0.87, 21.03], [4.52, 7.14, 21.03], [1.68, 5.4, 21.03], [1.71, 11.61, 21.03], [4.49, 0.93, 21.03], [1.71, 7.21, 21.03], [4.49, 5.34, 21.03], [3.12, 11.13, 21.96], [3.08, 4.86, 21.96], [3.08, 1.41, 21.96], [3.12, 7.69, 21.96], [2.14, 12.52, 22.49], [4.06, 6.25, 22.49], [4.06, 0.02, 22.49], [2.14, 6.29, 22.49], [3.49, 9.41, 22.97], [2.71, 3.14, 22.97], [5.81, 9.41, 23.27], [0.39, 3.14, 23.27], [0.96, 6.29, 23.74], [5.24, 0.02, 23.74], [5.24, 6.25, 23.74], [0.96, 12.52, 23.74], [6.18, 7.69, 24.28], [0.02, 1.41, 24.28], [0.02, 4.86, 24.28], [6.18, 11.13, 24.28], [3.12, 4.33, 25.21], [3.08, 8.21, 25.21], [3.12, 1.94, 25.21], [3.08, 10.6, 25.21], [1.42, 5.4, 25.21], [4.78, 7.14, 25.21], [1.42, 0.87, 25.21], [4.78, 11.67, 25.21], [4.81, 5.34, 25.21], [1.39, 7.21, 25.21], [4.81, 0.93, 25.21], [1.39, 11.61, 25.21], [0.02, 4.87, 26.12], [6.18, 11.14, 26.12], [6.18, 7.68, 26.12], [0.02, 1.4, 26.12], [5.24, 6.25, 26.69], [0.98, 12.52, 26.66], [0.98, 6.29, 26.66], [5.25, 0.02, 26.69], [0.46, 3.13, 27.06], [5.74, 9.41, 27.06], [2.76, 3.13, 27.45], [3.45, 9.41, 27.46], [4.1, 0.02, 27.98], [2.15, 6.29, 27.91], [2.16, 12.53, 27.91], [4.09, 6.25, 27.98], [3.08, 1.41, 28.49], [3.11, 7.68, 28.48], [3.12, 11.13, 28.49], [3.07, 4.86, 28.48], [0.0, 10.58, 29.22], [6.18, 1.97, 29.23], [6.19, 8.23, 29.2], [6.17, 4.32, 29.21], [4.51, 11.66, 29.51], [1.62, 0.85, 29.34], [4.5, 7.16, 29.5], [1.61, 5.43, 29.34], [1.65, 11.65, 29.33], [4.48, 0.94, 29.49], [1.64, 7.17, 29.33], [4.46, 5.33, 29.49], [3.01, 11.1, 30.27], [2.96, 4.82, 30.27], [2.97, 1.45, 30.27], [3.01, 7.72, 30.27], [2.11, 12.54, 30.9], [3.97, 6.25, 30.96], [3.98, 0.02, 30.97], [2.1, 6.28, 30.9], [2.06, 9.42, 30.85], [1.97, 3.14, 30.84], [1.48, 6.28, 43.67], [4.58, 6.28, 43.59], [6.13, 4.71, 41.48], [6.14, 7.84, 41.48], [1.48, 6.27, 41.47], [1.49, 6.28, 39.24], [4.58, 6.28, 39.21], [6.13, 4.71, 37.01], [6.13, 7.85, 37.01], [1.48, 6.28, 37.01], [1.33, 6.28, 34.71], [4.55, 6.27, 34.81], [5.99, 4.71, 32.1], [5.99, 7.85, 32.04], [1.38, 6.28, 32.3], [1.48, 0.01, 43.67], [4.58, 0.0, 43.59], [6.13, 10.98, 41.48], [6.14, 1.57, 41.48], [1.48, 0.0, 41.47], [1.49, 0.01, 39.24], [4.58, 0.0, 39.21], [6.13, 10.98, 37.01], [6.13, 1.57, 37.01], [1.48, 0.01, 37.01], [1.34, 0.0, 34.72], [4.56, 0.01, 34.81], [6.01, 10.96, 32.08], [5.99, 1.57, 32.12], [1.39, 12.54, 32.31], [4.58, 9.41, 43.67], [1.48, 9.41, 43.59], [3.03, 7.84, 41.48], [3.04, 10.98, 41.48], [4.58, 9.41, 41.47], [4.58, 9.41, 39.24], [1.48, 9.41, 39.21], [3.03, 7.84, 37.01], [3.03, 10.98, 37.01], [4.58, 9.41, 37.01], [4.74, 9.41, 34.78], [1.52, 9.42, 34.81], [3.05, 7.84, 32.71], [3.06, 10.98, 32.71], [4.64, 9.41, 32.67], [4.58, 3.14, 43.67], [1.48, 3.14, 43.59], [3.03, 1.57, 41.48], [3.04, 4.71, 41.48], [4.58, 3.14, 41.47], [4.58, 3.14, 39.24], [1.48, 3.14, 39.21], [3.03, 1.57, 37.01], [3.03, 4.71, 37.01], [4.58, 3.14, 37.01], [4.72, 3.15, 34.79], [1.5, 3.14, 34.81], [3.04, 1.58, 32.7], [3.03, 4.7, 32.7], [4.62, 3.14, 32.68]], "relaxed_positions_A": [[5.35, 9.39, 6.73], [0.88, 3.12, 6.75], [0.81, 6.32, 7.22], [5.39, 0.05, 7.22], [5.42, 6.2, 7.21], [0.79, 12.47, 7.22], [6.11, 7.73, 7.61], [0.09, 1.46, 7.6], [0.12, 4.79, 7.62], [6.09, 11.06, 7.61], [3.09, 4.28, 8.54], [3.13, 8.27, 8.51], [3.07, 1.99, 8.51], [3.11, 10.55, 8.53], [1.49, 5.44, 8.52], [4.73, 7.1, 8.51], [1.47, 0.83, 8.51], [4.71, 11.71, 8.52], [4.81, 5.24, 8.49], [1.42, 7.29, 8.49], [4.79, 1.02, 8.49], [1.39, 11.52, 8.49], [0.05, 4.85, 9.45], [6.15, 11.12, 9.45], [6.16, 7.69, 9.44], [0.03, 1.42, 9.44], [5.25, 6.22, 9.95], [0.95, 12.49, 9.95], [0.96, 6.32, 9.96], [5.24, 0.05, 9.96], [0.4, 3.13, 10.49], [5.81, 9.4, 10.49], [2.7, 3.13, 10.78], [3.5, 9.4, 10.78], [4.06, 0.03, 11.22], [2.14, 6.3, 11.22], [2.13, 12.51, 11.22], [4.07, 6.24, 11.22], [3.08, 1.41, 11.76], [3.12, 7.68, 11.76], [3.12, 11.13, 11.76], [3.08, 4.86, 11.76], [0.02, 10.6, 12.68], [6.18, 1.94, 12.68], [0.02, 8.21, 12.68], [6.18, 4.33, 12.68], [4.52, 11.67, 12.68], [1.68, 0.87, 12.68], [4.52, 7.14, 12.68], [1.68, 5.4, 12.68], [1.71, 11.61, 12.68], [4.49, 0.93, 12.68], [1.71, 7.21, 12.68], [4.49, 5.34, 12.68], [3.12, 11.13, 13.61], [3.08, 4.86, 13.61], [3.08, 1.41, 13.61], [3.12, 7.69, 13.61], [2.14, 12.52, 14.14], [4.06, 6.25, 14.14], [4.06, 0.02, 14.14], [2.14, 6.29, 14.14], [3.49, 9.41, 14.61], [2.71, 3.14, 14.61], [5.81, 9.41, 14.92], [0.39, 3.14, 14.92], [0.96, 6.29, 15.39], [5.24, 0.02, 15.39], [5.24, 6.25, 15.39], [0.96, 12.52, 15.39], [6.18, 7.69, 15.93], [0.02, 1.41, 15.93], [0.02, 4.86, 15.93], [6.18, 11.13, 15.93], [3.12, 4.33, 16.86], [3.08, 8.21, 16.86], [3.12, 1.94, 16.86], [3.08, 10.6, 16.86], [1.42, 5.4, 16.86], [4.78, 7.14, 16.86], [1.42, 0.87, 16.86], [4.78, 11.67, 16.86], [4.81, 5.34, 16.86], [1.39, 7.21, 16.86], [4.81, 0.93, 16.86], [1.39, 11.61, 16.86], [0.02, 4.86, 17.78], [6.18, 11.13, 17.78], [6.18, 7.69, 17.78], [0.02, 1.41, 17.78], [5.24, 6.25, 18.32], [0.96, 12.52, 18.32], [0.96, 6.29, 18.32], [5.24, 0.02, 18.32], [0.39, 3.14, 18.79], [5.81, 9.41, 18.79], [2.71, 3.14, 19.1], [3.49, 9.41, 19.1], [4.06, 0.02, 19.57], [2.14, 6.29, 19.57], [2.14, 12.52, 19.57], [4.06, 6.25, 19.57], [3.08, 1.41, 20.1], [3.12, 7.69, 20.1], [3.12, 11.13, 20.1], [3.08, 4.86, 20.1], [0.02, 10.6, 21.03], [6.18, 1.94, 21.03], [0.02, 8.21, 21.03], [6.18, 4.33, 21.03], [4.52, 11.67, 21.03], [1.68, 0.87, 21.03], [4.52, 7.14, 21.03], [1.68, 5.4, 21.03], [1.71, 11.61, 21.03], [4.49, 0.93, 21.03], [1.71, 7.21, 21.03], [4.49, 5.34, 21.03], [3.12, 11.13, 21.96], [3.08, 4.86, 21.96], [3.08, 1.41, 21.96], [3.12, 7.69, 21.96], [2.14, 12.52, 22.49], [4.06, 6.25, 22.49], [4.06, 0.02, 22.49], [2.14, 6.29, 22.49], [3.49, 9.41, 22.97], [2.71, 3.14, 22.97], [5.81, 9.41, 23.27], [0.39, 3.14, 23.27], [0.96, 6.29, 23.74], [5.24, 0.02, 23.74], [5.24, 6.25, 23.74], [0.96, 12.52, 23.74], [6.18, 7.69, 24.28], [0.02, 1.41, 24.28], [0.02, 4.86, 24.28], [6.18, 11.13, 24.28], [3.12, 4.33, 25.21], [3.08, 8.21, 25.21], [3.12, 1.94, 25.21], [3.08, 10.6, 25.21], [1.42, 5.4, 25.21], [4.78, 7.14, 25.21], [1.42, 0.87, 25.21], [4.78, 11.67, 25.21], [4.81, 5.34, 25.21], [1.39, 7.21, 25.21], [4.81, 0.93, 25.21], [1.39, 11.61, 25.21], [0.01, 4.86, 26.13], [6.18, 11.13, 26.12], [6.17, 7.69, 26.12], [0.01, 1.42, 26.13], [5.21, 6.25, 26.66], [0.94, 12.52, 26.69], [0.94, 6.29, 26.69], [5.21, 0.02, 26.66], [0.39, 3.14, 27.12], [5.82, 9.41, 27.12], [2.7, 3.14, 27.47], [3.49, 9.41, 27.48], [4.03, 0.02, 27.91], [2.08, 6.29, 28.0], [2.08, 12.53, 28.0], [4.03, 6.26, 27.91], [3.07, 1.41, 28.49], [3.1, 7.68, 28.49], [3.1, 11.14, 28.49], [3.07, 4.87, 28.49], [0.01, 10.55, 29.38], [6.19, 1.99, 29.37], [6.21, 8.27, 29.35], [6.19, 4.28, 29.37], [4.57, 11.66, 29.34], [1.66, 0.88, 29.51], [4.57, 7.15, 29.34], [1.67, 5.4, 29.51], [1.69, 11.63, 29.5], [4.55, 0.92, 29.33], [1.69, 7.19, 29.5], [4.55, 5.35, 29.33], [3.18, 11.11, 30.28], [3.15, 4.84, 30.28], [3.15, 1.44, 30.28], [3.18, 7.71, 30.28], [2.42, 12.54, 31.03], [4.2, 6.26, 30.81], [4.2, 0.02, 30.8], [2.42, 6.28, 31.03], [2.63, 9.41, 31.17], [2.62, 3.14, 31.18], [2.23, 6.27, 43.76], [5.33, 6.27, 43.68], [6.88, 4.7, 41.57], [6.88, 7.84, 41.57], [2.23, 6.27, 41.56], [2.23, 6.28, 39.33], [5.33, 6.27, 39.3], [6.88, 4.71, 37.1], [6.88, 7.84, 37.1], [2.23, 6.27, 37.1], [2.12, 6.27, 34.8], [5.33, 6.27, 34.91], [6.84, 4.63, 32.26], [6.84, 7.92, 32.26], [2.07, 6.28, 32.52], [2.23, 0.0, 43.76], [5.33, 0.0, 43.68], [6.88, 10.97, 41.57], [6.88, 1.57, 41.57], [2.23, -0.0, 41.56], [2.23, 0.0, 39.33], [5.33, 0.0, 39.3], [6.88, 10.98, 37.1], [6.88, 1.57, 37.1], [2.23, 0.0, 37.1], [2.13, 0.0, 34.8], [5.33, 0.0, 34.91], [6.86, 10.89, 32.3], [6.84, 1.64, 32.28], [2.08, 12.54, 32.53], [5.33, 9.41, 43.76], [2.23, 9.41, 43.68], [3.78, 7.84, 41.57], [3.78, 10.98, 41.57], [5.33, 9.41, 41.56], [5.33, 9.41, 39.33], [2.23, 9.41, 39.3], [3.78, 7.84, 37.1], [3.78, 10.98, 37.1], [5.33, 9.41, 37.1], [5.43, 9.41, 34.89], [2.25, 9.41, 34.9], [3.87, 7.82, 32.73], [3.89, 11.01, 32.73], [5.4, 9.4, 32.8], [5.33, 3.14, 43.76], [2.23, 3.14, 43.68], [3.78, 1.57, 41.57], [3.78, 4.7, 41.57], [5.33, 3.13, 41.56], [5.33, 3.14, 39.33], [2.23, 3.14, 39.3], [3.78, 1.57, 37.1], [3.78, 4.71, 37.1], [5.33, 3.14, 37.1], [5.43, 3.14, 34.89], [2.25, 3.14, 34.9], [3.87, 1.55, 32.73], [3.87, 4.73, 32.73], [5.4, 3.14, 32.8]], "largest_force_eV_per_A": 0.066}, "notes_on_the_results": {"warnings": ["The slab of SiB₃ carries a field, by which its levels are put 0.19 eV lower at the interface than in its middle. The values are less sure for that.", "Alone, the slab of SiB₃ has states deep in its gap, as a face that isn't fully reconstructed does. Its bare levels, the dipole and the work may therefore be far from a real surface's, and so may the line-up where the crystals hardly bond."]}, "run_times": ["structure search with the learned potential PET-MAD and D3 (252 atoms): 869 s on 16 vCPUs (AMD EPYC).", "r²SCAN+rVV10 potentials and edges of a bulk crystal in our DFT code (32 atoms): 14 s on 16 vCPUs (AMD EPYC).", "HSE06 band edges of a bulk crystal in our DFT code (32 atoms): 16 s on 16 vCPUs (Intel Xeon).", "r²SCAN+rVV10 relaxation of a slab in our DFT code, 7 runs (60 to 252 atoms): 34 to 1,876 s each on 16 vCPUs (AMD EPYC, Intel Xeon).", "r²SCAN+rVV10 single point of a slab in our DFT code, 3 runs (252 atoms): 288 to 508 s each on 60 vCPUs (AMD EPYC, Intel Xeon).", "r²SCAN+rVV10 single point of a slab in our DFT code, 4 runs (60 to 192 atoms): 40 to 341 s each on 16 vCPUs (Intel Xeon)."]}